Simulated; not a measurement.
{"material": "Pm-3m NdZn(100) on P-4m2 Si₃Ge(110) [diamond structure (100)]", "family": "metals on semiconductors and insulators", "design": {"substrate": "Si3Ge", "film": "NdZn", "fit": 1}, "method": "One abrupt interface between two stoichiometric slabs in vacuum, at 0 K, with the film strained to the substrate. Indices are on the axes of each space group's standard setting. Each crystal was relaxed beforehand in r²SCAN+rVV10 in VASP. The learned potential PET-MAD ranked its faces and endings, and with D3 chose the arrangement, and but for magnetic metals and some other magnets set the film's thinning and inner displacements and each slab's far face, which DFT holds as they are. r²SCAN+rVV10 in our DFT code (PAW, 480 eV, dipole correction) relaxed up to 6 Å on each side of the interface, and the same atoms of each slab alone, for up to three pairs of endings. The values are those of the pair with the highest work of separation less the cost of its two cuts, which is the potential's less what the bare slabs gain in DFT. Band edges are those of the unstrained bulk crystals in HSE06, plus any spin–orbit shift from r²SCAN in VASP, lined up by the atoms' potentials in each slab's middle, and followed to the interface along any field there.", "check_against_measurements": {"summary": "The barriers were compared with published measurements on 249 pairs, whatever face was measured and with a pair's two barriers related by its measured gap, and were 0.45 eV off for electrons and 0.53 for holes (root mean square), with the largest misses on wide gaps. Their differences between two substrates under one metal beat predicting none, though for electrons only narrowly without the gaps of over 5 eV, but those between two metals on one substrate didn't: they were 0.44 eV off against 0.38, though 70% of those measured at 0.2 eV or more had the right sign. The works were compared with those of 62 pairs, mostly from liquid drops on ceramics or glass and then raised by 28% (the median by which the solid metals' calculated surface energies exceed their liquids' measured surface tensions), and were 0.76 J/m² too high on average, most of all on nitrides, SiC and diamond, and their differences were worse than predicting none (1.04 against 0.54 J/m²). The dipole is unchecked. Where two metals' barriers were calculated to differ by 0.65 eV or more, the measured difference was typically a third of that, so a ranking of metals is the calculation's, and may not hold in real contacts. The 25 electron barriers that were calculated at 0.6 eV or less, with 1.5 eV or more for holes, were 0.5 eV too low on average. About a fifth of the library was added after this comparison: most of its magnets, ordered alloys and semimetals, every crystal of over 24 atoms, and those with Pr, Nd or a noble gas. Eleven electron barriers with those metals, seven of them Cr's, were then 0.77 eV off, or 0.43 without Cr on BN, which was 2.2 eV too low. Three more were stopped unfinished.", "properties": {"electron barrier": {"bar": "missed, with an error in a change of substrate of 0.63 eV, against a bar of 0.40 and 1.31 for predicting no change", "least_change_taken_as_resolved": "0.65 eV"}, "hole barrier": {"bar": "missed, with an error in a change of substrate of 0.80 eV, against a bar of 0.40 and 1.71 for predicting no change", "least_change_taken_as_resolved": "0.8 eV"}}, "failed": {"a barrier's change between two metals on one substrate": "an error of 0.44 eV, against a bar of 0.40 and 0.38 for predicting no change", "work of separation": "an error in a change of 1.04 J/m², against a bar of 0.45 and 0.54 for predicting no change"}}, "known_limit": "Against measurements of liquid metals on crystals with a gap, this method's works of separation did worse than predicting no change. They are those of ideal, clean faces, and can be many times the measured ones, above all on diamond, SiC and nitrides.", "warnings": ["Under this face, Si₃Ge's ordered cell has planes with unlike shares of Si and Ge, where a random alloy's are alike. So its bare levels and the values belong to this ordering and ending, and needn't be the alloy's.", "The 4f electrons of Nd are held in the core, as for a trivalent atom, by pslibrary's PAW files with an added f projector that was set by agreement with VASP.", "Si₃Ge is a small ordered cell, which stands for a crystal whose mixed atoms are usually disordered. Its gap and band edges may differ from a random one's by a few tenths of an eV.", "Nothing tests how far the two crystals would react in time, or whether this interface could be grown. Other faces, endings or oxygen contents can give very different values."], "caution": "Some of these results are doubtful; see the notes after them.", "substrate": {"formula": "Si3Ge", "space_group": "P-4m2", "lattice_lengths_A": [3.868, 3.868, 5.496], "face": "(110)", "cells_in_the_ending": 1, "outer_planes_before_relaxing": "Si, SiGe at 1.4 Å, Si₂ at 2.7 Å (the cut goes through a plane of Si₂, and leaves it partly filled, with Si)", "on_the_relaxed_bare_face": "each element's outermost atom lies at a depth of 0.0 Å for Ge and 0.7 Å for Si", "hse06_gap_eV": 0.82, "r2scan_rvv10_gap_without_spin_orbit_coupling_eV": 0.47, "spin_orbit_coupling_included": true, "bare_ionisation_energy_eV": 4.99, "bare_electron_affinity_eV": 4.17}, "film": {"formula": "NdZn", "space_group": "Pm-3m", "lattice_lengths_A": [3.652, 3.652, 3.652], "face": "(100)", "cells_in_the_ending": 1, "outer_planes_before_relaxing": "Nd, Zn at 1.8 Å", "on_the_relaxed_bare_face": "each element's outermost atom lies at a depth of 0.0 Å for Nd and 1.7 Å for Zn", "note": "The lattice lengths are the unstrained crystal's, and the bare levels the strained film's.", "bare_work_function_eV": 3.02}, "fit": "9 cells of NdZn(100) on 4 of Si₃Ge(110), with [001] along [1-10], in 120.3 Å² and 232 atoms; the film is strained by +0.3% and −0.1% in the plane and −0.1% along its normal", "values": {"electron_barrier_eV": 0.26, "hole_barrier_eV": 0.57, "work_of_separation_J_per_m2": 2.68, "shortest_distance_across_A": 2.44, "interface_dipole_eV": -1.41}, "standard_errors": {}, "definitions": {"electron_barrier_eV": "The substrate's conduction edge less the Fermi level.", "hole_barrier_eV": "The Fermi level less the substrate's valence edge.", "work_of_separation_J_per_m2": "The energy to part the interface into two relaxed slabs, with the film still strained.", "shortest_distance_across_A": "The shortest distance between an atom of the substrate and one of the film.", "interface_dipole_eV": "How far joining raises the film's levels against the substrate's, from where a common vacuum level puts them."}, "search": ["the learned potential PET-MAD, with D3's dispersion, relaxed 32 placings of 2 pairs of endings, and has a work of separation of 2.84 J/m² for this one", "Si₃Ge ends, before relaxing and in one cell of its face, in Si, SiGe at 1.4 Å, Si₂ at 2.7 Å (the cut goes through a plane of Si₂, and leaves it partly filled, with Si)", "NdZn ends, before relaxing and in one cell of its face, in Nd, Zn at 1.8 Å", "Si₃Ge's indices are on its ordered cell's axes, and its (110) is the (100) face of its parent diamond structure", "the far face of Si₃Ge, away from the interface, is capped with hydrogen, which the count of atoms includes", "the potential has no spin, and was given La in place of Nd"], "other_endings": ["in the same DFT with NdZn ending in Zn, Nd at 1.8 Å, which ranks 0.31 J/m² behind: electron barrier 0.42 eV, hole barrier 0.41 eV, dipole −0.53 eV and work of separation 2.38 J/m², with a bare work function of 4.05 eV for NdZn and Zn–Ge nearest across (its joined cell's furthest atom, of Nd, moved 2.21 Å; less sure, for a rearranged joined cell, a rearranged bare slab, the start of a reaction or of mixing and a slab that may have changed form)"], "bonding": "shortest distance across 2.44 Å (Zn–Si, the film's atom first); contacts within 1.17 times their covalent radii and 0.7 Å of both atoms' shortest: Zn–Si 1.7 per nm² at 2.44–2.60 Å, Nd–Si 23.3 per nm² at 2.83–3.39 Å, Nd–Ge 11.6 per nm² at 2.85–3.53 Å", "structure": {"cell_A": [[10.941, 0.0, 0.0], [0.0, 10.992, 0.0], [0.0, 0.0, 53.76]], "symbols": "Si Ge Si Si Si Ge Si Si Si Ge Si Si Si Ge Si Si Si Ge Si Si Si Ge Si Si Si Ge Si Si Si Ge Si Si Si Ge Si Si H H H H Si Ge Si Si Si Ge Si Si Si Ge Si Si Si Ge Si Si Si Ge Si Si Si Ge Si Si Si Ge Si Si Si Ge Si Si Si Ge Si Si H H H H Si Ge Si Si Si Ge Si Si Si Ge Si Si Si Ge Si Si Si Ge Si Si Si Ge Si Si Si Ge Si Si Si Ge Si Si Si Ge Si Si H H H H Si Ge Si Si Si Ge Si Si Si Ge Si Si Si Ge Si Si Si Ge Si Si Si Ge Si Si Si Ge Si Si Si Ge Si Si Si Ge Si Si H H H H Zn Nd Zn Nd Zn Nd Zn Nd Zn Nd Zn Nd Zn Nd Zn Nd Zn Nd Zn Nd Zn Nd Zn Nd Zn Nd Zn Nd Zn Nd Zn Nd Zn Nd Zn Nd Zn Nd Zn Nd Zn Nd Zn Nd Zn Nd Zn Nd Zn Nd Zn Nd Zn Nd Zn Nd Zn Nd Zn Nd Zn Nd Zn Nd Zn Nd Zn Nd Zn Nd Zn Nd", "substrate_atoms": 160, "positions_from_the_learned_potential_A": [[4.04, 1.4, 7.87], [10.87, 0.07, 9.23], [2.78, 2.71, 9.29], [1.35, 1.4, 10.6], [4.13, 4.1, 10.6], [2.73, 10.99, 11.96], [0.01, 2.76, 11.98], [4.1, 1.41, 13.34], [1.37, 4.09, 13.35], [0.0, 0.0, 14.71], [2.74, 2.75, 14.71], [1.37, 1.4, 16.08], [4.1, 4.09, 16.08], [2.74, 0.0, 17.44], [0.0, 2.75, 17.44], [4.1, 1.4, 18.81], [1.37, 4.09, 18.81], [0.0, 0.0, 20.18], [2.74, 2.75, 20.18], [1.37, 1.4, 21.55], [4.1, 4.09, 21.55], [2.74, 0.0, 22.91], [0.0, 2.75, 22.91], [4.1, 1.4, 24.28], [1.37, 4.09, 24.28], [0.0, 0.0, 25.65], [2.74, 2.75, 25.65], [1.39, 1.41, 26.97], [4.17, 4.03, 27.07], [2.73, 10.99, 28.34], [10.93, 2.8, 28.2], [4.04, 1.22, 29.92], [1.32, 4.04, 29.65], [0.35, 0.47, 30.99], [2.22, 2.29, 31.1], [5.7, 4.38, 31.94], [3.18, 0.55, 7.0], [4.9, 2.25, 6.99], [0.78, 10.26, 8.25], [1.96, 3.56, 8.38], [4.04, 6.9, 7.87], [10.87, 5.57, 9.23], [2.78, 8.21, 9.29], [1.35, 6.9, 10.6], [4.13, 9.6, 10.6], [2.73, 5.49, 11.96], [0.01, 8.25, 11.98], [4.1, 6.9, 13.34], [1.37, 9.59, 13.35], [0.0, 5.5, 14.71], [2.74, 8.24, 14.71], [1.37, 6.9, 16.08], [4.1, 9.59, 16.08], [2.74, 5.5, 17.44], [0.0, 8.24, 17.44], [4.1, 6.9, 18.81], [1.37, 9.59, 18.81], [0.0, 5.5, 20.18], [2.74, 8.24, 20.18], [1.37, 6.9, 21.55], [4.1, 9.59, 21.55], [2.74, 5.5, 22.91], [0.0, 8.24, 22.91], [4.1, 6.9, 24.28], [1.37, 9.59, 24.28], [0.0, 5.5, 25.65], [2.74, 8.24, 25.65], [1.43, 6.87, 27.04], [4.12, 9.57, 27.01], [2.85, 5.46, 28.46], [0.01, 8.24, 28.31], [4.17, 7.03, 29.81], [1.3, 9.64, 29.71], [0.05, 5.71, 30.96], [2.94, 8.6, 31.01], [4.8, 10.29, 31.23], [3.18, 6.05, 7.0], [4.9, 7.74, 6.99], [0.78, 4.77, 8.25], [1.96, 9.06, 8.38], [9.51, 1.4, 7.87], [5.4, 0.07, 9.23], [8.25, 2.71, 9.29], [6.82, 1.4, 10.6], [9.6, 4.1, 10.6], [8.2, 10.99, 11.96], [5.48, 2.76, 11.98], [9.57, 1.41, 13.34], [6.84, 4.09, 13.35], [5.47, 0.0, 14.71], [8.21, 2.75, 14.71], [6.84, 1.4, 16.08], [9.57, 4.09, 16.08], [8.21, 0.0, 17.44], [5.47, 2.75, 17.44], [9.57, 1.4, 18.81], [6.84, 4.09, 18.81], [5.47, 0.0, 20.18], [8.21, 2.75, 20.18], [6.84, 1.4, 21.55], [9.57, 4.09, 21.55], [8.21, 0.0, 22.91], [5.47, 2.75, 22.91], [9.57, 1.4, 24.28], [6.84, 4.09, 24.28], [5.47, 0.0, 25.65], [8.21, 2.75, 25.65], [6.83, 1.41, 27.04], [9.5, 4.15, 26.99], [8.15, 0.0, 28.45], [5.46, 2.64, 28.53], [9.68, 1.45, 29.58], [6.85, 4.0, 29.91], [7.34, 1.03, 31.98], [8.54, 2.84, 31.04], [10.37, 3.78, 32.37], [8.65, 0.55, 7.0], [10.37, 2.25, 6.99], [6.25, 10.26, 8.25], [7.43, 3.56, 8.38], [9.51, 6.9, 7.87], [5.4, 5.57, 9.23], [8.25, 8.21, 9.29], [6.82, 6.9, 10.6], [9.6, 9.6, 10.6], [8.2, 5.49, 11.96], [5.48, 8.25, 11.98], [9.57, 6.9, 13.34], [6.84, 9.59, 13.35], [5.47, 5.5, 14.71], [8.21, 8.24, 14.71], [6.84, 6.9, 16.08], [9.57, 9.59, 16.08], [8.21, 5.5, 17.44], [5.47, 8.24, 17.44], [9.57, 6.9, 18.81], [6.84, 9.59, 18.81], [5.47, 5.5, 20.18], [8.21, 8.24, 20.18], [6.84, 6.9, 21.55], [9.57, 9.59, 21.55], [8.21, 5.5, 22.91], [5.47, 8.24, 22.91], [9.57, 6.9, 24.28], [6.84, 9.59, 24.28], [5.47, 5.5, 25.65], [8.21, 8.24, 25.65], [6.81, 6.92, 26.99], [9.53, 9.6, 27.03], [8.05, 5.47, 28.4], [5.53, 8.27, 28.38], [9.49, 6.94, 29.59], [6.77, 9.61, 29.92], [5.35, 6.83, 31.95], [8.54, 8.48, 31.01], [9.51, 0.18, 32.83], [8.65, 6.05, 7.0], [10.37, 7.74, 6.99], [6.25, 4.77, 8.25], [7.43, 9.06, 8.38], [2.5, 7.28, 46.77], [0.67, 9.11, 45.03], [2.49, 7.29, 43.12], [0.67, 9.12, 41.21], [2.49, 7.29, 39.38], [0.78, 9.12, 37.18], [1.79, 6.72, 34.97], [0.25, 8.63, 32.63], [6.14, 7.28, 46.77], [4.32, 9.11, 45.03], [6.14, 7.29, 43.12], [4.31, 9.12, 41.21], [6.14, 7.29, 39.38], [4.55, 9.03, 37.32], [6.67, 7.36, 35.54], [3.77, 8.86, 33.89], [9.79, 7.28, 46.77], [7.96, 9.11, 45.03], [9.79, 7.29, 43.12], [7.96, 9.12, 41.21], [9.78, 7.29, 39.38], [8.14, 9.11, 37.48], [9.73, 7.34, 35.32], [7.08, 9.42, 33.31], [2.5, 3.62, 46.77], [0.67, 5.45, 45.03], [2.49, 3.62, 43.12], [0.67, 5.46, 41.21], [2.49, 3.62, 39.38], [0.62, 5.49, 37.53], [2.27, 3.97, 35.41], [2.62, 5.27, 32.16], [6.14, 3.62, 46.77], [4.32, 5.45, 45.03], [6.14, 3.62, 43.12], [4.31, 5.46, 41.21], [6.14, 3.62, 39.38], [4.3, 5.69, 37.54], [6.1, 3.37, 36.22], [4.81, 5.39, 34.54], [9.79, 3.62, 46.77], [7.96, 5.45, 45.03], [9.79, 3.62, 43.12], [7.96, 5.46, 41.21], [9.78, 3.62, 39.38], [8.15, 5.35, 37.27], [10.67, 4.78, 34.7], [8.26, 5.88, 32.47], [2.5, 10.95, 46.77], [0.67, 1.79, 45.03], [2.49, 10.95, 43.12], [0.67, 1.79, 41.21], [2.49, 10.95, 39.38], [0.41, 1.83, 37.38], [2.61, 10.94, 35.66], [1.03, 1.66, 33.84], [6.14, 10.95, 46.77], [4.32, 1.79, 45.03], [6.14, 10.95, 43.12], [4.31, 1.79, 41.21], [6.14, 10.95, 39.38], [3.93, 1.9, 37.36], [6.02, 0.27, 35.67], [4.55, 1.76, 33.14], [9.79, 10.95, 46.77], [7.96, 1.79, 45.03], [9.79, 10.95, 43.12], [7.96, 1.79, 41.21], [9.78, 10.95, 39.38], [7.99, 1.57, 37.64], [9.71, 10.73, 35.26], [8.27, 2.65, 34.26]], "relaxed_positions_A": [[4.04, 1.4, 7.87], [10.87, 0.07, 9.23], [2.78, 2.71, 9.29], [1.35, 1.4, 10.6], [4.13, 4.1, 10.6], [2.73, 10.99, 11.96], [0.01, 2.76, 11.98], [4.1, 1.41, 13.34], [1.37, 4.09, 13.35], [0.0, 0.0, 14.71], [2.74, 2.75, 14.71], [1.37, 1.4, 16.08], [4.1, 4.09, 16.08], [2.74, 0.0, 17.44], [0.0, 2.75, 17.44], [4.1, 1.4, 18.81], [1.37, 4.09, 18.81], [0.0, 0.0, 20.18], [2.74, 2.75, 20.18], [1.37, 1.4, 21.55], [4.1, 4.09, 21.55], [2.74, 0.0, 22.91], [0.0, 2.75, 22.91], [4.1, 1.4, 24.28], [1.37, 4.09, 24.28], [0.0, 0.0, 25.65], [2.74, 2.75, 25.65], [1.38, 1.42, 26.98], [4.15, 4.04, 27.07], [2.73, 11.01, 28.35], [10.94, 2.82, 28.24], [4.07, 1.25, 29.93], [1.3, 4.08, 29.74], [0.39, 0.5, 31.01], [2.25, 2.32, 31.11], [6.01, 4.38, 32.0], [3.18, 0.55, 7.0], [4.9, 2.25, 6.99], [0.78, 10.26, 8.25], [1.96, 3.56, 8.38], [4.04, 6.9, 7.87], [10.87, 5.57, 9.23], [2.78, 8.21, 9.29], [1.35, 6.9, 10.6], [4.13, 9.6, 10.6], [2.73, 5.49, 11.96], [0.01, 8.25, 11.98], [4.1, 6.9, 13.34], [1.37, 9.59, 13.35], [0.0, 5.5, 14.71], [2.74, 8.24, 14.71], [1.37, 6.9, 16.08], [4.1, 9.59, 16.08], [2.74, 5.5, 17.44], [0.0, 8.24, 17.44], [4.1, 6.9, 18.81], [1.37, 9.59, 18.81], [0.0, 5.5, 20.18], [2.74, 8.24, 20.18], [1.37, 6.9, 21.55], [4.1, 9.59, 21.55], [2.74, 5.5, 22.91], [0.0, 8.24, 22.91], [4.1, 6.9, 24.28], [1.37, 9.59, 24.28], [0.0, 5.5, 25.65], [2.74, 8.24, 25.65], [1.4, 6.89, 27.08], [4.1, 9.59, 27.0], [2.83, 5.47, 28.47], [-0.04, 8.26, 28.4], [4.2, 7.05, 29.77], [1.34, 9.65, 29.73], [0.04, 5.77, 31.16], [2.99, 8.62, 31.03], [4.81, 10.31, 31.25], [3.18, 6.05, 7.0], [4.9, 7.74, 6.99], [0.78, 4.77, 8.25], [1.96, 9.06, 8.38], [9.51, 1.4, 7.87], [5.4, 0.07, 9.23], [8.25, 2.71, 9.29], [6.82, 1.4, 10.6], [9.6, 4.1, 10.6], [8.2, 10.99, 11.96], [5.48, 2.76, 11.98], [9.57, 1.41, 13.34], [6.84, 4.09, 13.35], [5.47, 0.0, 14.71], [8.21, 2.75, 14.71], [6.84, 1.4, 16.08], [9.57, 4.09, 16.08], [8.21, 0.0, 17.44], [5.47, 2.75, 17.44], [9.57, 1.4, 18.81], [6.84, 4.09, 18.81], [5.47, 0.0, 20.18], [8.21, 2.75, 20.18], [6.84, 1.4, 21.55], [9.57, 4.09, 21.55], [8.21, 0.0, 22.91], [5.47, 2.75, 22.91], [9.57, 1.4, 24.28], [6.84, 4.09, 24.28], [5.47, 0.0, 25.65], [8.21, 2.75, 25.65], [6.84, 1.39, 27.05], [9.52, 4.13, 26.97], [8.18, -0.02, 28.46], [5.46, 2.64, 28.51], [9.69, 1.44, 29.6], [6.87, 3.99, 29.85], [7.28, 1.1, 31.87], [8.57, 2.88, 31.01], [10.25, 3.87, 32.43], [8.65, 0.55, 7.0], [10.37, 2.25, 6.99], [6.25, 10.26, 8.25], [7.43, 3.56, 8.38], [9.51, 6.9, 7.87], [5.4, 5.57, 9.23], [8.25, 8.21, 9.29], [6.82, 6.9, 10.6], [9.6, 9.6, 10.6], [8.2, 5.49, 11.96], [5.48, 8.25, 11.98], [9.57, 6.9, 13.34], [6.84, 9.59, 13.35], [5.47, 5.5, 14.71], [8.21, 8.24, 14.71], [6.84, 6.9, 16.08], [9.57, 9.59, 16.08], [8.21, 5.5, 17.44], [5.47, 8.24, 17.44], [9.57, 6.9, 18.81], [6.84, 9.59, 18.81], [5.47, 5.5, 20.18], [8.21, 8.24, 20.18], [6.84, 6.9, 21.55], [9.57, 9.59, 21.55], [8.21, 5.5, 22.91], [5.47, 8.24, 22.91], [9.57, 6.9, 24.28], [6.84, 9.59, 24.28], [5.47, 5.5, 25.65], [8.21, 8.24, 25.65], [6.83, 6.91, 26.99], [9.54, 9.6, 27.03], [8.09, 5.44, 28.36], [5.53, 8.3, 28.33], [9.48, 6.84, 29.66], [6.72, 9.65, 29.89], [5.66, 6.9, 31.82], [8.01, 8.01, 31.01], [9.59, 0.2, 32.77], [8.65, 6.05, 7.0], [10.37, 7.74, 6.99], [6.25, 4.77, 8.25], [7.43, 9.06, 8.38], [2.74, 7.48, 46.5], [0.91, 9.32, 44.76], [2.73, 7.49, 42.86], [0.91, 9.32, 40.94], [2.73, 7.49, 39.12], [1.02, 9.33, 37.02], [1.92, 6.76, 34.82], [0.27, 8.65, 32.63], [6.38, 7.48, 46.5], [4.56, 9.32, 44.76], [6.38, 7.49, 42.86], [4.55, 9.32, 40.94], [6.38, 7.49, 39.12], [4.63, 9.34, 37.35], [6.5, 7.63, 35.61], [3.87, 8.85, 33.84], [10.03, 7.48, 46.5], [8.2, 9.32, 44.76], [10.03, 7.49, 42.86], [8.2, 9.32, 40.94], [10.02, 7.49, 39.12], [8.33, 9.31, 37.25], [10.18, 7.36, 35.45], [7.19, 9.59, 33.25], [2.74, 3.82, 46.5], [0.91, 5.65, 44.76], [2.73, 3.83, 42.86], [0.91, 5.66, 40.94], [2.73, 3.83, 39.12], [0.88, 5.63, 37.43], [2.47, 4.03, 35.33], [2.81, 5.43, 32.0], [6.38, 3.82, 46.5], [4.56, 5.65, 44.76], [6.38, 3.83, 42.86], [4.55, 5.66, 40.94], [6.38, 3.83, 39.12], [4.45, 5.79, 37.45], [6.37, 3.72, 36.11], [4.94, 5.48, 34.37], [10.03, 3.82, 46.5], [8.2, 5.65, 44.76], [10.03, 3.83, 42.86], [8.2, 5.66, 40.94], [10.02, 3.83, 39.12], [8.25, 5.64, 37.24], [10.69, 4.49, 34.92], [8.37, 6.09, 33.23], [2.74, 11.15, 46.5], [0.91, 1.99, 44.76], [2.73, 11.15, 42.86], [0.91, 2.0, 40.94], [2.73, 11.16, 39.12], [0.8, 2.01, 37.3], [2.88, 11.19, 35.43], [1.04, 1.79, 33.77], [6.38, 11.15, 46.5], [4.56, 1.99, 44.76], [6.38, 11.15, 42.86], [4.55, 2.0, 40.94], [6.38, 11.16, 39.12], [4.36, 2.04, 37.26], [6.29, 0.27, 35.66], [4.6, 1.82, 33.18], [10.03, 11.15, 46.5], [8.2, 1.99, 44.76], [10.03, 11.15, 42.86], [8.2, 2.0, 40.94], [10.02, 11.16, 39.12], [8.27, 1.85, 37.42], [9.89, 10.96, 35.19], [8.26, 2.61, 34.13]], "largest_force_eV_per_A": 0.037}, "notes_on_the_results": {"warnings": ["Si₃Ge's bare levels, and so the dipole, are those of its partly filled plane, and may be far from a real surface's. So may the line-up, where the crystals hardly bond.", "The joined cell has rearranged, moving an atom of Ge in Si₃Ge by 2.3 Å and an atom of Nd in NdZn by 2.5 Å, and another search could end elsewhere.", "The crystals have begun to react or mix, and the values include that. These atoms have lost at least half of their shortest bonds to their own crystal, and are bonded to the other: 1 Nd of NdZn (from Zn to Ge).", "Alone, the slab of Si₃Ge has rearranged, moving an atom of Si by 2.2 Å. Its bare levels are that slab's, and the work is measured against it."]}, "run_times": ["structure search with the learned potential PET-MAD and D3 (232 atoms): 744 s on 16 vCPUs (AMD EPYC).", "r²SCAN+rVV10 potentials and edges of a bulk crystal in our DFT code (4 atoms): 4 s on 16 vCPUs (AMD EPYC).", "HSE06 band edges of a bulk crystal in our DFT code (4 atoms): 7 s on 16 vCPUs (AMD EPYC).", "r²SCAN+rVV10 relaxation of a slab in our DFT code, 5 runs (160 to 232 atoms): 234 to 3,454 s each on 16 vCPUs (AMD EPYC, Intel Xeon).", "r²SCAN+rVV10 single point of a slab in our DFT code, 2 runs (232 atoms): 442 to 521 s each on 60 vCPUs (Intel Xeon).", "r²SCAN+rVV10 single point of a slab in our DFT code, 2 runs (72 to 160 atoms): 239 to 397 s each on 16 vCPUs (AMD EPYC).", "r²SCAN+rVV10 relaxation of a slab in our DFT code, 2 runs (72 atoms): 605 to 767 s each on 16 vCPUs (AMD EPYC).", "r²SCAN+rVV10 single point of a slab in our DFT code (72 atoms): 484 s on 16 vCPUs (AMD EPYC)."]}